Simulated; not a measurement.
{"formula": "Fr2VTeSe2", "space_group": "C2/m", "property": "altermagnetism and spin splitting", "method": {"name": "r²SCAN+rVV10", "program": "dft", "known_error": "Its classing of a given order agreed with a second analysis for all 137 antiferromagnets in our tests, so it is as sure as the calculated order and structure."}, "notes": ["The values leave out spin–orbit coupling.", "The remaining notes are on the crystal's structure and ground state.", "Nearly all the compounds of Fr from which the hull is built are copies of like elements' compounds, so a missing competing phase is likelier than usual.", "Without a U, the gap in r²SCAN+rVV10 of a compound with moments on an open d shell can be several times too narrow.", "r²SCAN+rVV10 can choose the wrong magnetic order, or give one to a crystal that really has none."], "structure": {"cell": {"a": 14.577, "b": 7.684, "c": 10.603, "beta": 125.24}, "sites": [["Fr", "4i", 0.0733, 0, 0.3542], ["Fr", "4i", 0.2751, 0, 0.1646], ["V", "4i", 0.3996, 0, 0.8441], ["Te", "4i", 0.4, 0, 0.6082], ["Se", "4g", 0, 0.2552, 0], ["Se", "4i", 0.2217, 0, 0.7797]], "relaxed_in": "r²SCAN+rVV10", "starting_structure": "a guess, made by putting other elements into another crystal's structure, with its cell estimated from like compounds, by learned potentials and a fit to DFT's volumes"}, "values": {"is_altermagnet": false, "largest_spin_moment_within_a_sphere_μB": 0.5}, "ground_state": {"method": "r²SCAN+rVV10", "program": "dft", "energy_above_hull_meV_per_atom": 23, "magnetic_order": "antiferromagnetic"}, "notes_on_the_results": {"notes": ["In the calculated order, spins are opposed in all of the V–V pairs at 2.89 Å. The real crystal's pattern can be another.", "It isn't an altermagnet, since a translation takes one spin's atoms to the other's, which makes the two spins' bands the same at every k-point. None of the orders that were searched is one."]}}